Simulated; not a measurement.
{"series": "Ordered monolayers: R–SO₃H → RSO₃* + H*; bare MgO(100); 4.55 molecules per nm²", "what_changes": "the tail", "about": "These values are gathered from the members' own records, and the series may have further members that aren't given here. A pair of members is compared in the methods that have both. The methods disagree on it if two put it in opposite orders, each by more than any stated margin, and it's otherwise too close to tell if one is within that margin. Signs are counted likewise. A percentage is null where the mean size is within the margin. Agreement between methods doesn't show that they're right.", "quantities": [{"quantity": "the energy of the equation, per molecule, in eV", "methods_and_checks": ["Plane-wave PAW DFT in VASP 6.6.1, at 0 K with no vibrations. rev-vdW-DF2 relaxed the structures, and r²SCAN+rVV10, optB88-vdW and BEEF-vdW are single points on those. These calculations missed our marks against measured monolayers, as their changes of work function are off by 69 to 87%, mostly too negative, and their energies are unchecked. A second, harder search of 55 random layers found a packing over 0.1 eV lower for 3 of them, by up to 0.3 eV (16%). It moved their changes of work function, which depend strongly on the packing, by about 0.14 eV (12%) on average, and by up to 1.6 eV."], "members": [{"member": "R = butyl", "rev-vdW-DF2": -2.17, "r²SCAN+rVV10": -2.47, "optB88-vdW": -2.48, "BEEF-vdW": -1.82}, {"member": "R = phenyl", "rev-vdW-DF2": -2.1, "r²SCAN+rVV10": -2.4, "optB88-vdW": -2.41, "BEEF-vdW": -1.67}, {"member": "R = octyl", "rev-vdW-DF2": -2.53, "r²SCAN+rVV10": -2.84, "optB88-vdW": -2.99, "BEEF-vdW": -2.1}, {"member": "R = dodecyl", "rev-vdW-DF2": -2.89, "r²SCAN+rVV10": -3.21, "optB88-vdW": -3.49, "BEEF-vdW": -2.35}, {"member": "R = octadecyl", "rev-vdW-DF2": -3.44, "r²SCAN+rVV10": -3.76, "optB88-vdW": -4.25, "BEEF-vdW": -2.74}], "agreement": {"margin": 0.1, "all methods": {"on_each_member's_sign": {"agree": 5, "disagree": 0}, "on_each_pair's_order": {"agree": 9, "disagree": 0, "too_close_to_tell": 1}}, "r²SCAN+rVV10 against rev-vdW-DF2": {"on_each_member's_sign": {"agree": 5, "disagree": 0}, "on_each_pair's_order": {"agree": 9, "disagree": 0, "too_close_to_tell": 1}, "mean_difference": -0.31, "mean_absolute_difference_as_percent_of_the_mean_size": 11.8, "mean_absolute_difference_in_changes_between_members_as_percent_of_their_mean_size": 1.8}, "optB88-vdW against rev-vdW-DF2": {"on_each_member's_sign": {"agree": 5, "disagree": 0}, "on_each_pair's_order": {"agree": 9, "disagree": 0, "too_close_to_tell": 1}, "mean_difference": -0.498, "mean_absolute_difference_as_percent_of_the_mean_size": 19.0, "mean_absolute_difference_in_changes_between_members_as_percent_of_their_mean_size": 37.9}, "BEEF-vdW against rev-vdW-DF2": {"on_each_member's_sign": {"agree": 5, "disagree": 0}, "on_each_pair's_order": {"agree": 9, "disagree": 0, "too_close_to_tell": 1}, "mean_difference": 0.49, "mean_absolute_difference_as_percent_of_the_mean_size": 18.7, "mean_absolute_difference_in_changes_between_members_as_percent_of_their_mean_size": 23.8}}}, {"quantity": "the change of work function, in eV", "methods_and_checks": ["Plane-wave PAW DFT in VASP 6.6.1, at 0 K with no vibrations. rev-vdW-DF2 relaxed the structures, and r²SCAN+rVV10, optB88-vdW and BEEF-vdW are single points on those. These calculations missed our marks against measured monolayers, as their changes of work function are off by 69 to 87%, mostly too negative, and their energies are unchecked. A second, harder search of 55 random layers found a packing over 0.1 eV lower for 3 of them, by up to 0.3 eV (16%). It moved their changes of work function, which depend strongly on the packing, by about 0.14 eV (12%) on average, and by up to 1.6 eV."], "members": [{"member": "R = butyl", "rev-vdW-DF2": 1.32, "r²SCAN+rVV10": 1.47, "optB88-vdW": 1.34, "BEEF-vdW": 1.46}, {"member": "R = phenyl", "rev-vdW-DF2": 0.12, "r²SCAN+rVV10": 0.22, "optB88-vdW": 0.12, "BEEF-vdW": 0.24}, {"member": "R = octyl", "rev-vdW-DF2": 1.3, "r²SCAN+rVV10": 1.45, "optB88-vdW": 1.32, "BEEF-vdW": 1.44}, {"member": "R = dodecyl", "rev-vdW-DF2": 1.29, "r²SCAN+rVV10": 1.43, "optB88-vdW": 1.3, "BEEF-vdW": 1.42}, {"member": "R = octadecyl", "rev-vdW-DF2": 1.28, "r²SCAN+rVV10": 1.43, "optB88-vdW": 1.3, "BEEF-vdW": 1.42}], "agreement": {"margin": 0.3, "all methods": {"on_each_member's_sign": {"agree": 4, "disagree": 0, "too_close_to_tell": 1}, "on_each_pair's_order": {"agree": 4, "disagree": 0, "too_close_to_tell": 6}}, "r²SCAN+rVV10 against rev-vdW-DF2": {"on_each_member's_sign": {"agree": 4, "disagree": 0, "too_close_to_tell": 1}, "on_each_pair's_order": {"agree": 4, "disagree": 0, "too_close_to_tell": 6}, "mean_difference": 0.138, "mean_absolute_difference_as_percent_of_the_mean_size": 13.0, "mean_absolute_difference_in_changes_between_members_as_percent_of_their_mean_size": 4.5}, "optB88-vdW against rev-vdW-DF2": {"on_each_member's_sign": {"agree": 4, "disagree": 0, "too_close_to_tell": 1}, "on_each_pair's_order": {"agree": 4, "disagree": 0, "too_close_to_tell": 6}, "mean_difference": 0.014, "mean_absolute_difference_as_percent_of_the_mean_size": 1.3, "mean_absolute_difference_in_changes_between_members_as_percent_of_their_mean_size": 2.1}, "BEEF-vdW against rev-vdW-DF2": {"on_each_member's_sign": {"agree": 4, "disagree": 0, "too_close_to_tell": 1}, "on_each_pair's_order": {"agree": 4, "disagree": 0, "too_close_to_tell": 6}, "mean_difference": 0.134, "mean_absolute_difference_as_percent_of_the_mean_size": 12.6, "mean_absolute_difference_in_changes_between_members_as_percent_of_their_mean_size": 2.1}}}]}